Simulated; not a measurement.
{"series": "Adsorption of the compounds M(NMe2)4 on hydroxylated monoclinic HfO₂(-111), with 2.3 terminal OH, 2.3 bridging OH and 2.3 H₂O per nm²", "what_changes": "the central atom M", "about": "These values are gathered from the members' own records, and the series may have further members that aren't given here. A pair of members is compared in the methods that have both. The methods disagree on it if two put it in opposite orders, each by more than any stated margin, and it's otherwise too close to tell if one is within that margin. Signs are counted likewise. A percentage is null where the mean size is within the margin. Agreement between methods doesn't show that they're right.", "quantities": [{"quantity": "adsorption energy, in eV", "methods_and_checks": ["Plane-wave PAW DFT, with one adsorbate in a periodic slab's cell. A learned potential proposed the poses, r²SCAN+rVV10 relaxed the best, and the other functionals took its lowest structure, which they relaxed again on metals and left as it was elsewhere, so another form may be lower in them. Each value is for the lowest structure found in which the adsorbate stays whole, counted from the clean slab and the free adsorbate, and is negative for binding. A member that reacted in every start, or in effect in its lowest structure, is missing. Reactions weren't searched for and no barrier was calculated, so a member with no remark on a lower product may be only metastable too. Members can also differ in their cell, as each one's coverage shows, and unlike surfaces in their slab's thickness and in how fully they're ended."], "members": [{"member": "Zr(NMe2)4", "note": "0.8 per nm²; Zr bonded to the surface's O at 2.22 Å, hydrogen-bonded; the search also met a lower product of a reaction, at -2.08 eV in r²SCAN+rVV10; its class is unchecked against measurements", "r²SCAN+rVV10": -1.79, "rev-vdW-DF2": -1.16, "RPBE-D3": -1.16, "HSE06-D3": -1.81, "ωB97M-V": -1.88}, {"member": "Sn(NMe2)4", "note": "0.8 per nm²; N bonded to the surface's Hf at 2.37 Å, hydrogen-bonded, with 1 Hf–O bond of the slab opened; the search also met a lower product of a reaction, at -2.80 eV in r²SCAN+rVV10; its class is unchecked against measurements", "r²SCAN+rVV10": -1.61, "rev-vdW-DF2": -1.04, "RPBE-D3": -1.08, "HSE06-D3": -1.49, "ωB97M-V": -1.63}, {"member": "Hf(NMe2)4", "note": "0.8 per nm²; Hf bonded to the surface's O at 2.34 Å, with 1 Hf–O bond of the slab opened; the search also met a lower product of a reaction, at -4.08 eV in r²SCAN+rVV10; its class is unchecked against measurements", "r²SCAN+rVV10": -1.74, "rev-vdW-DF2": -1.21, "RPBE-D3": -1.37, "HSE06-D3": -1.81, "ωB97M-V": -1.85}], "agreement": {"margin": 0.05, "all methods": {"on_each_member's_sign": {"agree": 3, "disagree": 0}, "on_each_pair's_order": {"agree": 2, "disagree": 0, "too_close_to_tell": 1}}, "rev-vdW-DF2 against r²SCAN+rVV10": {"on_each_member's_sign": {"agree": 3, "disagree": 0}, "on_each_pair's_order": {"agree": 2, "disagree": 0, "too_close_to_tell": 1}, "mean_difference": 0.577, "mean_absolute_difference_as_percent_of_the_mean_size": 33.7, "mean_absolute_difference_in_changes_between_members_as_percent_of_their_mean_size": 55.6}, "RPBE-D3 against r²SCAN+rVV10": {"on_each_member's_sign": {"agree": 3, "disagree": 0}, "on_each_pair's_order": {"agree": 2, "disagree": 0, "too_close_to_tell": 1}, "mean_difference": 0.51, "mean_absolute_difference_as_percent_of_the_mean_size": 29.8, "mean_absolute_difference_in_changes_between_members_as_percent_of_their_mean_size": 144.4}, "HSE06-D3 against r²SCAN+rVV10": {"on_each_member's_sign": {"agree": 3, "disagree": 0}, "on_each_pair's_order": {"agree": 2, "disagree": 0, "too_close_to_tell": 1}, "mean_difference": 0.01, "mean_absolute_difference_as_percent_of_the_mean_size": 4.1, "mean_absolute_difference_in_changes_between_members_as_percent_of_their_mean_size": 105.6}, "ωB97M-V against r²SCAN+rVV10": {"on_each_member's_sign": {"agree": 3, "disagree": 0}, "on_each_pair's_order": {"agree": 2, "disagree": 0, "too_close_to_tell": 1}, "mean_difference": -0.0733, "mean_absolute_difference_as_percent_of_the_mean_size": 4.3, "mean_absolute_difference_in_changes_between_members_as_percent_of_their_mean_size": 50.0}}}]}